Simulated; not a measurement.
{"property": "how strain changes a point defect's energies", "host": "germanium", "formula": "Ge", "defect": "As on a site of Ge paired with Sb on a site of Ge", "symbol": "As_Ge–Sb_Ge", "method": "Plane-wave PAW DFT, in a supercell of 256 sites with one k-point away from Γ, Gaussian smearing of 0.01 eV and no symmetry, at 0 K and without vibrations, dispersion or spin–orbit coupling. Each charge starts from its own lowest site, structure and spin, which a search of many sites, rebonded shapes and random moves had found in r²SCAN and HSE06, without strain and with an older build. HSE06 relaxed the atoms to 0.005 eV/Å without strain, and to 0.01 at each strain of the series. DD-r²SCAN and r²SCAN each moved the atoms again, without strain. Each method has its own lattice and elastic constants, and its cutoff's middle is 390 eV in HSE06, 450 eV in DD-r²SCAN and 450 eV in r²SCAN. DD-r²SCAN is a dielectric-dependent global hybrid on r²SCAN, whose 5.8% of exact exchange is the inverse of r²SCAN's optical permittivity. Each relaxed cell was searched for lower electronic states. A strained one starts from the unstrained structure and magnetic order, so another form may come lower under strain. Dipoles come from the stress less the perfect supercell's, averaged over the defect's own symmetry. Charged formation energies have Kumagai and Oba's correction, with r²SCAN's static permittivity and its slope in the strain. Their dipoles take the band edge's own slope, in place of the program's estimated offset.", "known_error": "Against measurements, and as a share of their mean size, HSE06 missed the volumes of 12 dopants in Si, Ge, GaAs and diamond by 20% on average, the pressure shifts of 16 levels in Si, Ge, GaAs and InP by 19%, and the traceless dipoles of 6 defects in Si and diamond by 26%, with every clear sign right. Most of those levels' shifts are largely the band's own. No other host was checked, and so no oxide or nitride.", "definitions": "Strain and stress are positive in tension. The conventional cell's a lies along x and its b in the plane of x and y, and tensors are listed as xx, yy, zz, yz, xz and xy. The elastic dipole is minus the formation energy's slope in the strain, with the atoms' chemical potentials fixed. The relaxation volume is that energy's slope in the pressure, where 1 Å³ is 6.24 meV/GPa. It's the crystal's change of volume at a fixed number of sites. An atom's listed neighbours are only its nearest, and may leave out bonds that are over about a tenth longer. A charged defect's values depend on where its electrons go, and have the Fermi level tied to the valence band's top unless they name the conduction band. Where a strain splits either edge, dipoles and slopes take its mean, while the series takes the highest valence state and the lowest conduction one. Germanium's gap and conduction edge are taken at L, as in the real crystal, though a method can put Γ lower. Under biaxial strain the crystal is a film on the named plane with a free face, and under uniaxial stress a bar along the named direction with free sides, both by linear elasticity. Slopes are for the printed orientation under each equivalent plane or direction. The series takes at each sign the one that lowers the energy most, as if the defect could turn. Each charge is oriented and turned by itself, so the difference of two charges' printed slopes needn't be a level's.", "notes": ["In this host relaxation volumes, and the slopes that follow from them, depend on the supercell's size. In r²SCAN a larger supercell changed 9 of 13 tested states' relaxation volumes in this host by 12 to 36%.", "At the charge +2: In the search this pair lay above its separated parts at every Fermi level, so it isn't bound, and would last only while they can't move."], "host_crystal": {"space_group": "Fd-3m", "a_b_c_Å": {"HSE06": [5.686, 5.686, 5.686], "DD-r²SCAN": [5.667, 5.667, 5.667], "r²SCAN": [5.676, 5.676, 5.676]}, "volume_per_atom_Å3": {"HSE06": 22.98, "DD-r²SCAN": 22.75, "r²SCAN": 22.86}, "bulk_modulus_GPa": {"HSE06": 72, "DD-r²SCAN": 74, "r²SCAN": 72}, "elastic_constants_in_HSE06_GPa": {"C11": 128, "C12": 44, "C44": 68}, "band_gap_eV": {"HSE06": 0.74, "DD-r²SCAN": 0.67, "r²SCAN": 0.43}, "gap_under_pressure_meV_per_GPa": {"HSE06": 50.6, "DD-r²SCAN": 48.3, "r²SCAN": 46.5}, "dipole_to_add_per_unit_charge_for_the_conduction_band_in_HSE06_eV": [3.7, 3.7, 3.7, 0.0, 0.0, 0.0]}, "states": [{"charge": 2, "net_spin_μB": 0, "structure_in_HSE06": {"point_group_within_0.04_Å": "3m", "in_words": "One Sb has 1 As at 2.64 Å and 3 Ge at 2.65 Å, and lies on a site of Ge, which in the perfect crystal has 4 neighbours at a mean 2.46 Å. One As has 3 Ge at 2.51 Å and 1 Sb at 2.64 Å, and lies on a site of Ge, which in the perfect crystal has 4 neighbours at a mean 2.46 Å.", "nearest_atoms_Å": ["Sb -0.76 -0.76 0.76", "As 0.76 0.76 -0.76", "Ge 2.16 -0.78 -2.16", "Ge -0.79 2.16 -2.16", "Ge 2.16 2.16 0.79", "Ge 0.80 -2.27 2.27", "Ge -2.27 0.80 2.27", "Ge -2.27 -2.27 -0.80"]}, "Bader_charges_and_volumes_in_HSE06": "Sb +0.08 e and 30.7 Å³; As -0.47 e and 27.0 Å³", "elastic_dipole_eV": {"HSE06": [7.2, 7.2, 7.2, 0.1, 0.1, -0.1], "DD-r²SCAN": [7.7, 7.7, 7.7, 0.1, 0.1, -0.1], "r²SCAN": [7.8, 7.8, 7.8, 0.1, 0.1, -0.1]}, "relaxation_volume_Å3": {"HSE06": 16.0, "DD-r²SCAN": 16.8, "r²SCAN": 17.4}, "relaxation_volume_with_the_Fermi_level_at_the_conduction_band_Å3": {"HSE06": 32.2, "DD-r²SCAN": 32.3, "r²SCAN": 32.3}, "slopes_of_the_formation_energy": {"meV_per_%_of_biaxial_strain": {"(0 0 1), (0 1 0), (1 0 0)": {"HSE06": -94, "DD-r²SCAN": -101, "r²SCAN": -101}}, "meV_per_%_of_strain_under_uniaxial_stress": {"[1 1 0], [1 0 -1], [0 1 -1]": {"HSE06": -45, "DD-r²SCAN": -48, "r²SCAN": -49}, "[1 -1 0], [0 1 1], [1 0 1]": {"HSE06": -47, "DD-r²SCAN": -51, "r²SCAN": -51}}}}, {"charge": 0, "net_spin_μB": 0, "structure_in_HSE06": {"point_group_within_0.04_Å": "3m", "in_words": "One Sb has 3 Ge at 2.63 Å, and lies 0.27 Å from a site of Ge, which in the perfect crystal has 4 neighbours at a mean 2.46 Å. One As lies between the sites, with 3 Ge at 2.44 Å. A site of Ge, which in the perfect crystal has 4 neighbours at a mean 2.46 Å, is empty, with 1 Sb at 2.19 Å and 3 Ge at 2.56 Å from its middle.", "nearest_atoms_Å": ["Sb -1.09 1.09 -1.09", "As 0.91 -0.91 0.91", "Ge 1.66 -1.66 -1.29", "Ge -1.29 -1.66 1.66", "Ge 1.66 1.29 1.66", "Ge -2.72 2.72 0.17", "Ge -2.72 -0.17 -2.72", "Ge 0.17 2.72 -2.72"]}, "Bader_charges_and_volumes_in_HSE06": "Sb +0.03 e and 33.0 Å³; As -0.45 e and 24.6 Å³", "elastic_dipole_eV": {"HSE06": [6.0, 6.0, 6.0, -2.0, 2.0, -2.0], "DD-r²SCAN": [6.6, 6.6, 6.6, -2.1, 2.1, -2.1], "r²SCAN": [6.6, 6.6, 6.6, -2.0, 2.0, -2.0]}, "relaxation_volume_Å3": {"HSE06": 13.2, "DD-r²SCAN": 14.4, "r²SCAN": 14.7}, "slopes_of_the_formation_energy": {"meV_per_%_of_biaxial_strain": {"(0 0 1), (0 1 0), (1 0 0)": {"HSE06": -78, "DD-r²SCAN": -87, "r²SCAN": -86}}, "meV_per_%_of_strain_under_uniaxial_stress": {"[1 1 0], [1 0 -1], [0 1 1]": {"HSE06": -17, "DD-r²SCAN": -21, "r²SCAN": -22}, "[1 -1 0], [1 0 1], [0 1 -1]": {"HSE06": -59, "DD-r²SCAN": -64, "r²SCAN": -62}}}}], "levels": [{"transition": "(+2/0)", "above_the_valence_band_eV": {"HSE06": 0.44, "DD-r²SCAN": 0.38, "r²SCAN": 0.26}, "growth_of_its_distance_from_the_valence_band_meV_per_GPa": {"HSE06": -9, "DD-r²SCAN": -7, "r²SCAN": -8}, "growth_of_its_distance_from_the_conduction_band_meV_per_GPa": {"HSE06": 59, "DD-r²SCAN": 56, "r²SCAN": 55}}], "agreement_of_the_methods": "Each of the defect's volumes and slopes has 3 methods. Of the 11 that aren't close to zero, they agree on every sign, and their range is a median 8% of the largest size. They agree on the order of the charges' volumes.", "series_in_HSE06": {"hydrostatic_pressure": {"volume_change_%": [-1.5, 0.0, 1.5], "pressure_GPa": [1.13, 0.0, -1.04], "band_gap_eV": [0.796, 0.74, 0.686], "charge_+2": {"change_in_formation_energy_meV": [108, 0, -104], "the_same_at_the_conduction_band_meV": [220, 0, -213], "mean_distance_from_Sb_to_its_1_nearest_As_Å": [2.632, 2.643, 2.653], "mean_distance_from_As_to_its_3_nearest_Ge_Å": [2.496, 2.509, 2.523]}, "charge_0": {"change_in_formation_energy_meV": [90, 0, -90], "mean_distance_from_Sb_to_its_3_nearest_Ge_Å": [2.623, 2.633, 2.643], "mean_distance_from_As_to_its_3_nearest_Ge_Å": [2.431, 2.441, 2.45]}, "(+2/0)_above_the_valence_band_eV": [0.429, 0.439, 0.446]}, "biaxial_strain_on_(0 0 1)_unless_another_is_named": {"strain_%": [-2.0, -1.0, 0.0, 1.0, 2.0], "stress_GPa": [-3.05, -1.47, 0.0, 1.36, 2.62], "volume_change_per_unit_strain": 1.3, "band_gap_eV": [0.715, 0.735, 0.74, 0.598, 0.45], "rise_of_the_valence_top_beyond_its_mean_slope_meV": [101, 48, 0, 91, 179], "what_spin–orbit_coupling_would_add_to_that_rise_meV": [1, 0, 0, -35, -54], "charge_+2": {"change_in_formation_energy_meV": [386, 188, 0, 89, 170], "the_same_at_the_conduction_band_meV": [335, 178, 0, -196, -411], "mean_distance_from_Sb_to_its_1_nearest_As_Å": [2.624, 2.633, 2.643, 2.652, 2.662], "mean_distance_from_As_to_its_3_nearest_Ge_Å": [2.487, 2.498, 2.509, 2.521, 2.533]}, "charge_0": {"change_in_formation_energy_meV": [136, 73, 0, -82, -174], "mean_distance_from_Sb_to_its_3_nearest_Ge_Å": [2.617, 2.625, 2.633, 2.641, 2.65], "mean_distance_from_As_to_its_3_nearest_Ge_Å": [2.424, 2.432, 2.441, 2.449, 2.457]}, "(+2/0)_above_the_valence_band_eV": [0.314, 0.381, 0.439, 0.353, 0.267]}, "uniaxial_stress_along_[1 1 0]_unless_another_is_named": {"strain_%": [-1.0, 0.0, 1.0], "stress_GPa": [-1.42, 0.0, 1.35], "volume_change_per_unit_strain": 0.64, "band_gap_eV": [0.639, 0.74, 0.616], "rise_of_the_valence_top_beyond_its_mean_slope_meV": [68, 0, 44], "what_spin–orbit_coupling_would_add_to_that_rise_meV": [-27, 0, -12], "charge_+2": {"direction": ["[1 1 0]", null, "[1 -1 0]"], "change_in_formation_energy_meV": [180, 0, 40], "the_same_at_the_conduction_band_meV": [-23, 0, -209], "mean_distance_from_Sb_to_its_1_nearest_As_Å": [2.634, 2.643, 2.643], "mean_distance_from_As_to_its_3_nearest_Ge_Å": [2.506, 2.509, 2.517]}, "charge_0": {"direction": ["[1 1 0]", null, "[1 -1 0]"], "change_in_formation_energy_meV": [15, 0, -62], "mean_distance_from_Sb_to_its_3_nearest_Ge_Å": [2.628, 2.633, 2.635], "mean_distance_from_As_to_its_3_nearest_Ge_Å": [2.434, 2.441, 2.442]}, "(+2/0)_above_the_valence_band_eV": [0.356, 0.439, 0.388]}}, "run_times": ["HSE06 relaxation and search for lower states of the perfect supercell, in the DFT code (256 atoms): 84 s on one H200.", "HSE06 relaxation and search for lower states, in the DFT code, 2 runs (256 atoms): 92 to 120 s each on one H100.", "HSE06 relaxations and searches for lower states under strain of the perfect supercell, in the DFT code, 4 runs (256 atoms): 146 to 266 s each on one H200.", "HSE06 relaxations and searches for lower states under strain, in the DFT code, 2 runs (256 atoms): 664 to 674 s each on one H100.", "DD-r²SCAN relaxation and search for lower states of the perfect supercell, in the DFT code (256 atoms): 108 s on one H200.", "DD-r²SCAN relaxation and search for lower states, in the DFT code, 2 runs (256 atoms): 106 to 108 s each on one H100.", "r²SCAN relaxation and search for lower states of the perfect supercell, in the DFT code (256 atoms): 252 s on 32 vCPUs (AMD EPYC).", "r²SCAN relaxation and search for lower states, in the DFT code, 2 runs (256 atoms): 444 to 608 s each on 32 vCPUs (AMD EPYC 9755)."]}